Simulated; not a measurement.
{"formula": "Ru2O2F3", "space_group": "C2/c", "property": "a calculation that gave no result", "of": {"calculation": "the electrons' response", "settings": {"functional": "hse06"}}, "method": {"name": "the electrons' response in HSE06, for the crystal as relaxed in r²SCAN", "program": "dft"}, "notes": ["The remaining notes are on the crystal's structure and ground state.", "r²SCAN can choose the wrong magnetic order, or give one to a crystal that really has none."], "caution": "The crystal's structure or ground state is in some doubt; see the notes after the results.", "structure": {"cell": {"a": 12.268, "b": 4.897, "c": 5.396, "beta": 106.61}, "sites": [["Ru", "8f", 0.1593, 0.2453, 0.3217], ["O", "8f", 0.1965, 0.085, 0.6643], ["F", "4e", 0, 0.0949, 0.25], ["F", "8f", 0.104, 0.416, 0.9693]], "relaxed_in": "r²SCAN", "starting_structure": "a guess, made by putting other elements into another crystal's structure, and relaxing or resizing it with learned potentials"}, "ground_state": {"method": "r²SCAN", "program": "dft", "energy_above_hull_meV_per_atom": 0, "magnetic_order": "antiferromagnetic"}, "notes_on_the_results": {"notes": ["The electrons, or their response, did not reach self-consistency.", "The remaining notes are on the crystal's structure and ground state.", "In r²SCAN, a gap as narrow as this crystal's is often half the real one, or less."]}, "run_times": {"this_calculation": ["HSE06 single point (28 atoms, 32 k-points, spin-polarised): 93 s on 16 vCPUs (Intel Xeon).", "HSE06 DFPT permittivity and Born charges with their ground state, stopped by an error, 2 runs (28 atoms, 32 k-points, spin-polarised): 11 to 24 min each on 32 vCPUs (Intel Xeon).", "Together these used 19 vCPU-hours."]}}